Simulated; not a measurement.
{"material": "I4/mmm Bi₂O₂Te(103) on P-4m2 InGaP₂(100) [zincblende (110)]", "family": "junctions of semiconductors and insulators", "design": {"substrate": "InGaP2", "film": "Bi2O2Te", "fit": 1}, "method": "One abrupt interface between two stoichiometric slabs in vacuum, at 0 K, with the film strained to the substrate. Indices are on the axes of each space group's standard setting. Each crystal was relaxed beforehand in r²SCAN+rVV10 in VASP. The learned potential PET-MAD ranked its faces and endings, and with D3 chose the arrangement, and but for magnetic metals and some other magnets set the film's thinning and inner displacements and each slab's far face, which DFT holds as they are. r²SCAN+rVV10 in our DFT code (PAW, 480 eV, dipole correction) relaxed up to 6 Å on each side of the interface, and the same atoms of each slab alone, for up to three pairs of endings. The values are those of the pair with the highest work of separation less the cost of its two cuts, which is the potential's less what the bare slabs gain in DFT. Band edges are those of the unstrained bulk crystals in HSE06, plus any spin–orbit shift, lined up by the atoms' potentials in each slab's middle, and followed to the interface along any field there. The spin–orbit shifts of Bi₂O₂Te are HSE06's own, on that build. They're how far the whole zone's edges move, against the mean potential, when the coupling is turned on. The spin–orbit shifts of InGaP₂ are from r²SCAN in VASP. A bare slab's levels follow its field only until a band edge reaches the Fermi level, but the dipole follows it all the way, as the joined cell's levels do.", "check_against_measurements": {"summary": "The valence offsets were compared with published measurements on 103 pairs, whatever face was measured, and the conduction offsets on 40, many of them derived from measured gaps. They were 0.91 and 0.93 eV off (root mean square). Half of the valence offsets were within 0.38 eV, but 19 missed by over 1 eV, and the worst by 3.9 eV. Sorted afterwards, those with a face that is said to be made neutral by a partly filled plane, or with a warning of a field, did no better than predicting no change, and those with a gap of over 6 eV were about 1.2 eV off. The work and the dipole are unchecked. About a fifth of the library was added after this comparison: most of its magnets, ordered alloys and semimetals, every crystal of over 24 atoms, and those with Pr, Nd or a noble gas.", "properties": {"valence offset": {"bar": "missed, with a mean error in a change of 0.92 eV, against a bar of 0.35 and 1.76 for predicting no change", "least_change_taken_as_resolved": "0.95 eV"}, "conduction offset": {"bar": "missed, with a mean error in a change of 0.70 eV, against a bar of 0.35 and 1.42 for predicting no change", "least_change_taken_as_resolved": "0.95 eV"}}}, "known_limit": "Our DFT code often warns that a k-mesh, which is shifted off Γ, lacks the crystal's symmetry. For 107 bulk crystals with that warning, the HSE06 gaps were within 0.1 eV of VASP's. Its effect on the slabs is untested.", "warnings": ["Under this face, InGaP₂'s ordered cell has planes with unlike shares of In and Ga, where a random alloy's are alike. So its bare levels and the values belong to this ordering and ending, and needn't be the alloy's.", "InGaP₂ is a small ordered cell, which stands for a crystal whose mixed atoms are usually disordered. Its gap and band edges may differ from a random one's by a few tenths of an eV.", "Nothing tests how far the two crystals would react in time, or whether this interface could be grown. Other faces, endings or oxygen contents can give very different values."], "caution": "Some of these results are doubtful; see the notes after them.", "substrate": {"formula": "InGaP2", "space_group": "P-4m2", "lattice_lengths_A": [3.985, 3.985, 5.709], "face": "(100)", "cells_in_the_ending": 1, "outer_planes_before_relaxing": "GaP, InP at 2.0 Å", "on_the_relaxed_bare_face": "each element's outermost atom lies at a depth of 0.0 Å for P, 0.7 Å for Ga and 2.1 Å for In", "hse06_gap_eV": 1.78, "r2scan_rvv10_gap_without_spin_orbit_coupling_eV": 1.39, "spin_orbit_coupling_included": true, "bare_ionisation_energy_eV": 5.76, "bare_electron_affinity_eV": 3.98}, "film": {"formula": "Bi2O2Te", "space_group": "I4/mmm", "lattice_lengths_A": [3.98, 3.98, 12.696], "face": "(103)", "cells_in_the_ending": 1, "outer_planes_before_relaxing": "O, Bi₂Te at 0.7 Å, O at 1.4 Å, O at 2.9 Å", "on_the_relaxed_bare_face": "each element's outermost atom lies at a depth of 0.0 Å for O, 0.6 Å for Bi and 0.7 Å for Te", "note": "The lattice lengths are the unstrained crystal's, and the bare levels the strained film's.", "hse06_gap_eV": 0.1, "r2scan_rvv10_gap_without_spin_orbit_coupling_eV": 0.18, "spin_orbit_coupling_included": true, "bare_ionisation_energy_eV": 4.71, "bare_electron_affinity_eV": 4.61}, "fit": "2 cells of Bi₂O₂Te(103) on 3 of InGaP₂(100), with [010] along [010], in 68.2 Å² and 152 atoms; the film is strained by +0.1% and −1.7% in the plane and +0.8% along its normal", "values": {"valence_offset_eV": 0.36, "conduction_offset_eV": -1.32, "work_of_separation_J_per_m2": 0.71, "shortest_distance_across_A": 1.94, "interface_dipole_eV": -0.63, "alignment": "straddling (type I), with the lower conduction edge in Bi₂O₂Te and the higher valence edge in Bi₂O₂Te"}, "standard_errors": {"work_of_separation_J_per_m2": 0.01, "valence_offset_eV": 0.02, "conduction_offset_eV": 0.02, "interface_dipole_eV": 0.15, "shortest_distance_across_A": 0.13}, "definitions": {"valence_offset_eV": "The film's valence edge less the substrate's.", "conduction_offset_eV": "The film's conduction edge less the substrate's.", "work_of_separation_J_per_m2": "The energy to part the interface into two relaxed slabs, with the film still strained.", "shortest_distance_across_A": "The shortest distance between an atom of the substrate and one of the film.", "interface_dipole_eV": "How far joining raises the film's levels against the substrate's, from where a common vacuum level puts them.", "standard_errors": "Rough allowances for tied endings, a field in a slab, charge in r²SCAN's bands or a semimetal's gap on the k-mesh. They aren't statistical, and leave out the method's own error."}, "search": ["the learned potential PET-MAD, with D3's dispersion, relaxed 32 placings of 2 pairs of endings, and has a work of separation of 0.73 J/m² for this one", "InGaP₂ ends, before relaxing and in one cell of its face, in GaP, InP at 2.0 Å", "Bi₂O₂Te ends, before relaxing and in one cell of its face, in O, Bi₂Te at 0.7 Å, O at 1.4 Å, O at 2.9 Å", "InGaP₂'s indices are on its ordered cell's axes, and its (100) is the (110) face of its parent zincblende"], "other_endings": ["in the same DFT with InGaP₂ ending in InP, GaP at 2.0 Å, which ranks 0.01 J/m² behind: valence offset +0.32 eV, conduction offset −1.36 eV, dipole −0.32 eV and work of separation 0.70 J/m², with a bare ionisation energy of 5.42 eV for InGaP₂ and O–In nearest across (its joined cell's furthest atom, of Te, moved 0.75 Å)", "another pair of endings ties with the first, in this ranking or in the potential's alone, so its values could have come first"], "bonding": "shortest distance across 1.94 Å (O–Ga, the film's atom first); contacts within 1.17 times their covalent radii and 0.7 Å of both atoms' shortest: O–Ga 1.5 per nm² at 1.94 Å, Te–P 1.5 per nm² at 2.52 Å, Bi–P 2.9 per nm² at 2.65–2.84 Å, Te–Ga 1.5 per nm² at 2.77 Å, Bi–Ga 1.5 per nm² at 2.83 Å", "structure": {"cell_A": [[3.985, 0.0, 0.0], [0.0, 17.128, 0.0], [0.0, 0.0, 60.48]], "symbols": "In P Ga P In P Ga P In P Ga P In P Ga P In P Ga P In P Ga P In P Ga P In P Ga P In P Ga P In P Ga P In P Ga P In P Ga P In P Ga P In P Ga P In P Ga P In P Ga P In P Ga P In P Ga P O Bi Te Bi O O Bi Te Bi O O Bi Te Bi O O Bi Te Bi O O Bi Te Bi O O Bi Te Bi O O Bi Te Bi O O Bi Te Bi O O Bi Te Bi O O Bi Te Bi O O Bi Te Bi O O Bi Te Bi O O Bi Te Bi O O Bi Te Bi O O Bi Te Bi O O Bi Te Bi O", "substrate_atoms": 72, "positions_from_the_learned_potential_A": [[3.98, 16.72, 7.86], [1.99, 3.95, 7.3], [1.99, 2.84, 9.41], [0.0, 1.53, 9.44], [0.0, 17.12, 11.47], [1.99, 4.13, 11.44], [1.99, 2.85, 13.44], [0.0, 1.55, 13.44], [0.0, 0.0, 15.43], [1.99, 4.16, 15.43], [1.99, 2.85, 17.42], [0.0, 1.55, 17.42], [0.0, 0.0, 19.41], [1.99, 4.16, 19.41], [1.99, 2.85, 21.41], [0.0, 1.55, 21.41], [0.0, 0.0, 23.4], [1.99, 4.16, 23.4], [1.99, 2.86, 25.4], [3.98, 1.52, 25.48], [3.98, 17.12, 27.55], [1.99, 4.25, 27.32], [1.99, 3.16, 29.39], [3.98, 1.79, 29.37], [3.98, 5.31, 7.86], [1.99, 9.66, 7.3], [1.99, 8.55, 9.41], [0.0, 7.24, 9.44], [0.0, 5.7, 11.47], [1.99, 9.84, 11.44], [1.99, 8.56, 13.44], [0.0, 7.26, 13.44], [0.0, 5.71, 15.43], [1.99, 9.87, 15.43], [1.99, 8.56, 17.42], [0.0, 7.26, 17.42], [0.0, 5.71, 19.41], [1.99, 9.87, 19.41], [1.99, 8.56, 21.41], [0.0, 7.26, 21.41], [0.0, 5.71, 23.4], [1.99, 9.87, 23.4], [1.99, 8.48, 25.29], [3.98, 7.23, 25.36], [3.98, 5.79, 27.43], [1.99, 9.82, 27.2], [1.98, 8.63, 29.2], [3.97, 7.37, 29.39], [3.98, 11.01, 7.86], [1.99, 15.37, 7.3], [1.99, 14.26, 9.41], [0.0, 12.95, 9.44], [0.0, 11.41, 11.47], [1.99, 15.55, 11.44], [1.99, 14.27, 13.44], [0.0, 12.97, 13.44], [0.0, 11.42, 15.43], [1.99, 15.58, 15.43], [1.99, 14.27, 17.42], [0.0, 12.97, 17.42], [0.0, 11.42, 19.41], [1.99, 15.58, 19.41], [1.99, 14.27, 21.41], [0.0, 12.97, 21.41], [0.0, 11.42, 23.4], [1.99, 15.58, 23.4], [1.99, 14.32, 25.42], [3.98, 13.03, 25.37], [3.98, 11.27, 27.16], [1.99, 15.57, 27.5], [1.99, 13.89, 29.2], [3.98, 12.7, 29.18], [3.97, 16.28, 53.18], [3.97, 14.1, 52.65], [1.99, 11.45, 52.56], [1.97, 0.0, 52.41], [1.98, 14.96, 51.86], [3.98, 13.73, 50.44], [0.0, 11.45, 49.97], [0.0, 0.16, 49.75], [1.99, 14.54, 49.52], [1.99, 12.36, 48.99], [3.98, 10.98, 47.57], [1.99, 0.2, 46.94], [3.98, 14.58, 46.83], [1.99, 11.87, 46.72], [3.98, 1.07, 46.1], [1.99, 16.87, 44.64], [1.99, 14.65, 44.02], [3.98, 11.9, 43.91], [3.98, 0.62, 43.79], [3.98, 15.52, 43.18], [1.99, 14.19, 41.72], [1.99, 11.97, 41.1], [1.99, 0.66, 40.99], [3.98, 15.07, 40.87], [3.98, 12.84, 40.25], [1.99, 11.51, 38.8], [3.98, 0.73, 38.17], [1.99, 15.11, 38.07], [3.98, 12.39, 37.95], [3.98, 10.16, 37.33], [3.98, 0.31, 35.88], [3.98, 15.15, 35.22], [1.99, 12.43, 35.0], [1.99, 1.28, 35.14], [1.99, 16.09, 34.46], [3.98, 14.96, 32.97], [3.98, 12.4, 31.81], [1.99, 10.09, 31.57], [1.99, 15.78, 32.26], [1.99, 13.89, 31.12], [1.98, 7.72, 53.18], [1.98, 5.54, 52.65], [3.98, 2.89, 52.56], [3.96, 8.56, 52.41], [3.97, 6.4, 51.86], [1.99, 5.17, 50.44], [2.0, 2.89, 49.97], [1.99, 8.73, 49.75], [3.98, 5.98, 49.52], [3.98, 3.8, 48.99], [1.99, 2.42, 47.57], [3.98, 8.77, 46.94], [1.99, 6.02, 46.83], [3.98, 3.3, 46.72], [1.99, 9.63, 46.1], [3.98, 8.3, 44.64], [3.98, 6.09, 44.02], [1.99, 3.34, 43.91], [1.99, 9.19, 43.79], [1.99, 6.95, 43.18], [3.98, 5.62, 41.72], [3.98, 3.41, 41.1], [3.98, 9.22, 40.99], [1.99, 6.51, 40.87], [1.99, 4.27, 40.25], [3.98, 2.95, 38.8], [1.99, 9.29, 38.17], [3.98, 6.54, 38.07], [1.99, 3.83, 37.95], [1.99, 1.59, 37.33], [1.99, 8.91, 35.89], [1.99, 6.63, 35.27], [3.98, 3.79, 35.2], [3.98, 9.78, 35.11], [3.98, 7.55, 34.6], [1.99, 6.35, 33.02], [1.99, 3.93, 32.09], [0.0, 1.33, 31.83], [0.0, 7.01, 32.22], [0.0, 4.95, 31.72]], "relaxed_positions_A": [[3.98, 16.72, 7.86], [1.99, 3.95, 7.3], [1.99, 2.84, 9.41], [0.0, 1.53, 9.44], [0.0, 17.12, 11.47], [1.99, 4.13, 11.44], [1.99, 2.85, 13.44], [0.0, 1.55, 13.44], [0.0, 0.0, 15.43], [1.99, 4.16, 15.43], [1.99, 2.85, 17.42], [0.0, 1.55, 17.42], [0.0, 0.0, 19.41], [1.99, 4.16, 19.41], [1.99, 2.85, 21.41], [0.0, 1.55, 21.41], [0.0, 0.0, 23.4], [1.99, 4.16, 23.4], [1.99, 2.85, 25.41], [3.98, 1.51, 25.48], [3.98, 17.11, 27.55], [1.99, 4.24, 27.33], [1.99, 3.15, 29.42], [3.98, 1.77, 29.39], [3.98, 5.31, 7.86], [1.99, 9.66, 7.3], [1.99, 8.55, 9.41], [0.0, 7.24, 9.44], [0.0, 5.7, 11.47], [1.99, 9.84, 11.44], [1.99, 8.56, 13.44], [0.0, 7.26, 13.44], [0.0, 5.71, 15.43], [1.99, 9.87, 15.43], [1.99, 8.56, 17.42], [0.0, 7.26, 17.42], [0.0, 5.71, 19.41], [1.99, 9.87, 19.41], [1.99, 8.56, 21.41], [0.0, 7.26, 21.41], [0.0, 5.71, 23.4], [1.99, 9.87, 23.4], [1.99, 8.48, 25.3], [3.98, 7.22, 25.37], [3.98, 5.78, 27.44], [1.99, 9.81, 27.2], [1.99, 8.64, 29.23], [3.98, 7.37, 29.4], [3.98, 11.01, 7.86], [1.99, 15.37, 7.3], [1.99, 14.26, 9.41], [0.0, 12.95, 9.44], [0.0, 11.41, 11.47], [1.99, 15.55, 11.44], [1.99, 14.27, 13.44], [0.0, 12.97, 13.44], [0.0, 11.42, 15.43], [1.99, 15.58, 15.43], [1.99, 14.27, 17.42], [0.0, 12.97, 17.42], [0.0, 11.42, 19.41], [1.99, 15.58, 19.41], [1.99, 14.27, 21.41], [0.0, 12.97, 21.41], [0.0, 11.42, 23.4], [1.99, 15.58, 23.4], [1.99, 14.32, 25.43], [3.98, 13.02, 25.37], [3.98, 11.26, 27.16], [1.99, 15.56, 27.51], [1.99, 13.88, 29.21], [3.98, 12.69, 29.19], [3.98, 16.29, 53.2], [3.98, 14.12, 52.67], [1.99, 11.47, 52.58], [1.97, 0.01, 52.43], [1.99, 14.97, 51.88], [3.98, 13.75, 50.46], [0.01, 11.47, 49.99], [0.01, 0.18, 49.77], [1.99, 14.56, 49.54], [1.99, 12.38, 49.01], [3.98, 11.0, 47.59], [1.99, 0.22, 46.96], [3.98, 14.59, 46.86], [1.99, 11.88, 46.74], [3.98, 1.08, 46.12], [1.99, 16.88, 44.67], [1.99, 14.66, 44.04], [3.98, 11.92, 43.93], [3.98, 0.64, 43.82], [3.98, 15.53, 43.2], [1.99, 14.2, 41.74], [1.99, 11.99, 41.12], [1.99, 0.67, 41.01], [3.98, 15.09, 40.89], [3.98, 12.85, 40.27], [1.99, 11.52, 38.82], [3.98, 0.74, 38.2], [1.99, 15.12, 38.09], [3.98, 12.41, 37.97], [3.98, 10.17, 37.35], [3.98, 0.32, 35.89], [3.98, 15.18, 35.21], [1.99, 12.44, 35.04], [1.99, 1.31, 35.16], [1.99, 16.1, 34.45], [3.98, 14.96, 32.97], [3.98, 12.44, 31.83], [1.99, 10.09, 31.59], [1.99, 15.79, 32.25], [1.99, 13.88, 31.14], [1.99, 7.73, 53.2], [1.99, 5.55, 52.67], [3.98, 2.9, 52.58], [3.96, 8.58, 52.43], [3.98, 6.41, 51.88], [1.99, 5.18, 50.46], [2.0, 2.9, 49.99], [2.0, 8.74, 49.77], [3.98, 5.99, 49.54], [3.98, 3.81, 49.01], [1.99, 2.43, 47.59], [3.98, 8.78, 46.96], [1.99, 6.03, 46.86], [3.98, 3.32, 46.74], [1.99, 9.65, 46.12], [3.98, 8.32, 44.67], [3.98, 6.1, 44.04], [1.99, 3.35, 43.93], [1.99, 9.2, 43.82], [1.99, 6.97, 43.2], [3.98, 5.64, 41.74], [3.98, 3.42, 41.12], [3.98, 9.24, 41.01], [1.99, 6.52, 40.89], [1.99, 4.29, 40.27], [3.98, 2.96, 38.82], [1.99, 9.31, 38.2], [3.98, 6.56, 38.09], [1.99, 3.84, 37.97], [1.99, 1.61, 37.35], [1.99, 8.92, 35.9], [1.99, 6.66, 35.29], [3.98, 3.8, 35.25], [3.98, 9.8, 35.13], [3.98, 7.55, 34.63], [1.99, 6.38, 33.03], [1.99, 3.97, 32.12], [-0.0, 1.34, 31.87], [0.0, 7.06, 32.22], [0.0, 4.99, 31.74]], "largest_force_eV_per_A": 0.023}, "notes_on_the_results": {"warnings": ["Spin–orbit coupling may close or invert Bi₂O₂Te's gap, so its edges may be out by a few tenths of an eV.", "The comparison with measurements had no search of the whole zone, and took every spin–orbit shift from r²SCAN, so it doesn't test how the edges of Bi₂O₂Te are found here."]}, "run_times": ["structure search with the learned potential PET-MAD and D3 (152 atoms): 227 s on 16 vCPUs (Intel Xeon).", "r²SCAN+rVV10 potentials and edges of a bulk crystal in our DFT code, 2 runs (4 to 5 atoms): 5 s each on 16 vCPUs (AMD EPYC, Intel Xeon).", "HSE06 band edges of a bulk crystal in our DFT code, 2 runs (4 to 5 atoms): 6 to 8 s each on 16 vCPUs (AMD EPYC).", "r²SCAN+rVV10 relaxation of a slab in our DFT code, 5 runs (72 to 152 atoms): 84 to 434 s each on 16 vCPUs (AMD EPYC).", "r²SCAN+rVV10 single point of a slab in our DFT code, 5 runs (72 to 152 atoms): 56 to 398 s each on 16 vCPUs (AMD EPYC).", "HSE06 band edges of InGaP₂, at listed points and over the zone, in our DFT code (4 atoms): 10 s on 16 vCPUs (Intel Xeon).", "HSE06 band edges of Bi₂O₂Te, at listed points and over the zone, in our DFT code (5 atoms): 12 s on 16 vCPUs (AMD EPYC).", "HSE06 band edges of Bi₂O₂Te over the zone, without and with spin–orbit coupling, each started from r²SCAN, in our DFT code (5 atoms): 234 s on 16 vCPUs (Intel Xeon)."]}